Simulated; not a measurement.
{"series": "Thermal ALD from IrF6 and CH3OH", "what_changes": "the film or its face", "about": "These values are gathered from the members' own records, and the series may have further members that aren't given here. A pair of members is compared in the methods that have both. The methods disagree on it if two put it in opposite orders, each by more than any stated margin, and it's otherwise too close to tell if one is within that margin. Signs are counted likewise. A percentage is null where the mean size is within the margin. Agreement between methods doesn't show that they're right.", "quantities": [{"quantity": "the width of the film's window of self-limited growth up to 400 °C, in K (25 for each temperature in it)", "methods_and_checks": ["Our own mean-field simulations of thermal ALD on one face of the film, every 25 °C from 50 to 650 °C, with rate constants from plane-wave DFT: rev-vdW-DF2's structures and vibrations, and each functional's single points. Doses are 10 Pa of the precursor for 2 s and 100 Pa of each co-reactant for 10 s. optB88-vdW is close kin to rev-vdW-DF2, and RPBE has no dispersion, which can give a molecule a false barrier to landing. The model has only the film's own surface and buries free carbon only where a quantity says so, so it can miss the decomposition that ends a real window. It assumes that by-products never return, so that an uphill cycle can run, that a dose of Si or B limits itself, and that just one layer of a compound film can react in a cycle, and mixes freely. It also assumes that H and a co-reactant's own species don't crowd the precursor's, though in DFT's layers they do. Many windows rest on that, so a note gives rev-vdW-DF2's value with shared crowding where it differs. Each cycle has its own list of steps, whose choice can change a carbon-bearing precursor's growth hundreds of times, and decide whether there is any. A full layer can jam, since a step's products need their whole size in it, which can give a false lack of growth. Growth can be very sensitive to those sizes: making one residue 7% smaller cut one cycle's a hundredfold, and giving fragments that differ only in H their own sizes, in place of one, moved some onsets by over 200 K, in several functionals alike. Growth counts as the film's where it's near its composition, the precursor doesn't go on depositing with its residues, and no one foreign solid stays favoured, with over one atom a nm² of its foreign elements on the face, through all the doses (in unlimited growth, the precursor's) of the last cycle, or of most of the last ones where they swing. One usually is after some dose, so a real film may be impure. Growth doesn't count as self-limited where a longer dose of the precursor, or of a co-reactant with Al or Zn, was found to raise the deposit steeply, to several layers. All four functionals put every checked deposition from a halide, a carbonyl or RuO4 too far uphill, by about half of its enthalpy's mean size, so a lack of growth, or etching, may be false even where they agree. This model missed our pass mark against published processes (70% of each outcome right, and temperatures within 50 K, better than guessing their median and 75% in order). So did an earlier version, whose cases guided its changes. It ran at its own doses, on flat faces, and is fitted to no case, but wasn't built blind to any. Growth counted, self-limited or not, at any temperature that the paper tried, unless one foreign solid stayed favoured. The figures are rev-vdW-DF2's. Its new cases are too few for a pass. Of 6 processes that grew the metal, it grew it in 3, but all of those are just old cases with one more dose. In 6 that grew an oxide or a nitride, it grew no metal, but nothing else either. For 7 precursors, its temperatures of decomposition were a mean 219 K from the published ones (42% of the absolute temperature; +162 K with its sign), or 120 K (23%; +40 K) if their carbon can become graphite, against 85 K for guessing their median. Many of the published ones are only upper bounds, and one is disputed. On the old cases, which are no test of the changes, it grew the metal in 19 of the 24 that did (RPBE in 4, and rev-vdW-DF2 in 2 if every adsorbate crowds every other), and wrongly in 3 of the 11 that didn't. It was off by 78 K (16%; +58 K) in 18 lowest reported temperatures of growth, against 47 K for guessing, and by 267 K (50%; +255 K) in 8 of decomposition, or 126 K (24%; +37 K) with graphite, against 86 K. Temperatures outside 50 to 650 °C count as those ends, and without graphite 9 of the 15 precursors didn't decompose below 650 °C. Most of the processes that grew the metal burn the ligands of Ru, Rh or Ir, and none confirms the model's growth from a chloride, or of a silicide or an aluminide. The model also missed our pass mark on published processes for Co, Cu, Ni, Pt, W and four nitrides, with no silicide or aluminide among them. They were listed beforehand, but the model was then changed after runs on closely related cycles, and a few weren't calculated. In rev-vdW-DF2 it grew the metal in 13 of 15 that did (7 if every adsorbate crowds every other, and 4 in RPBE), though two of those were only a Cu precursor's own decomposition. The count stayed at 13 until more of nitrogen's steps were added, which made it 14, but that came after these results had been seen, so the gain is no test. It grew the metal in just 2 of 12 more that had been set aside as poorer tests. It grew a conducting nitride in 2 of 10 that did, and only from 450 °C. Of 28 that gave an oxide, another nitride or nothing, it wrongly grew the conductor in 11 (4 with that crowding), and nothing in 14. With O₂ or O₃ as the only co-reactant, all 12 processes of Co, Cu, Ni and W really gave oxides, but it gave the metal in 7. It was off by a mean 122 K (23% of the absolute temperature; +89 K with its sign) in 11 lowest reported temperatures of growth, most of all on the nitrides, against 79 K for guessing their median. In 11 temperatures of decomposition, many only bounds and none on Cu or Ni, it was off by 264 K (51%; +264 K), or 135 K (26%; +84 K) with graphite, against 66 K. Those figures count as 650 °C the 2 that didn't grow below that, and the 7 that didn't decompose (1 with graphite)."], "members": [{"member": "Ir(100)", "note": "IrF4 leaves as fast as its vapour pressure in the model allows at 50 °C in optB88-vdW. That rate is an upper bound, and the pressure can be several powers of ten off, so any etching, onset or end of growth there is unsure. Up to 400 °C the film is etched as IrF4 in only some functionals (350 to 400 °C in optB88-vdW; 150 to 400 °C in RPBE), so that may be their error. Near or below the simulated amounts of C*, DFT's layers rebuild the face or react, so their saturation is unsure, and a real face may go on reacting.", "rev-vdW-DF2": 0.0, "r²SCAN+rVV10": 0.0, "optB88-vdW": 0.0, "RPBE": 0.0}, {"member": "Ir(111)", "note": "IrF4 leaves as fast as its vapour pressure in the model allows at 50 °C in optB88-vdW. That rate is an upper bound, and the pressure can be several powers of ten off, so any etching, onset or end of growth there is unsure. Up to 400 °C the film is etched as IrF4 in only some functionals (350 to 400 °C in RPBE), so that may be their error. Whether the film grows up to 400 °C in rev-vdW-DF2 is reversed if a metal atom can join or leave the film with one halogen, as at a kink.", "rev-vdW-DF2": 0.0, "r²SCAN+rVV10": 0.0, "optB88-vdW": 0.0, "RPBE": 0.0}, {"member": "Ir(211)", "note": "With shared crowding, 0 K. At 150 °C rev-vdW-DF2 favours solid C after CH3OH, by 0.43 eV an atom. The model keeps such atoms on top, for another dose to remove, so a real film may be less pure, or that solid. In the model all sites are alike, and each fragment and top has the best place that was found, so on this face every site can act as the step's edge, and the terraces have no paths of their own. IrF4 leaves as fast as its vapour pressure in the model allows at 50 °C in r²SCAN+rVV10; 50 °C in optB88-vdW. That rate is an upper bound, and the pressure can be several powers of ten off, so any etching, onset or end of growth there is unsure. Whether the film grows up to 400 °C in rev-vdW-DF2 is reversed if a metal atom can join or leave the film with one halogen, as at a kink.", "rev-vdW-DF2": 50.0, "r²SCAN+rVV10": 0.0, "optB88-vdW": 0.0, "RPBE": 0.0}], "agreement": {"margin": 25.0, "all methods but RPBE": {"on_each_member's_sign": {"agree": 0, "disagree": 0, "too_close_to_tell": 3}, "on_each_pair's_order": {"agree": 0, "disagree": 0, "too_close_to_tell": 3}}, "all methods": {"on_each_member's_sign": {"agree": 0, "disagree": 0, "too_close_to_tell": 3}, "on_each_pair's_order": {"agree": 0, "disagree": 0, "too_close_to_tell": 3}}, "r²SCAN+rVV10 against rev-vdW-DF2": {"on_each_member's_sign": {"agree": 0, "disagree": 0, "too_close_to_tell": 3}, "on_each_pair's_order": {"agree": 0, "disagree": 0, "too_close_to_tell": 3}, "mean_difference": -16.7, "mean_absolute_difference_as_percent_of_the_mean_size": null, "mean_absolute_difference_in_changes_between_members_as_percent_of_their_mean_size": 100.0}, "optB88-vdW against rev-vdW-DF2": {"on_each_member's_sign": {"agree": 0, "disagree": 0, "too_close_to_tell": 3}, "on_each_pair's_order": {"agree": 0, "disagree": 0, "too_close_to_tell": 3}, "mean_difference": -16.7, "mean_absolute_difference_as_percent_of_the_mean_size": null, "mean_absolute_difference_in_changes_between_members_as_percent_of_their_mean_size": 100.0}, "RPBE against rev-vdW-DF2": {"on_each_member's_sign": {"agree": 0, "disagree": 0, "too_close_to_tell": 3}, "on_each_pair's_order": {"agree": 0, "disagree": 0, "too_close_to_tell": 3}, "mean_difference": -16.7, "mean_absolute_difference_as_percent_of_the_mean_size": null, "mean_absolute_difference_in_changes_between_members_as_percent_of_their_mean_size": 100.0}}}]}